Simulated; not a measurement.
{"series": "Reactions of NbCp(CO)3 in the gas: oxidative addition", "what_changes": "the other molecule", "about": "These values are gathered from the members' own records, and the series may have further members that aren't given here. A pair of members is compared in the methods that have both. The methods disagree on it if two put it in opposite orders, each by more than any stated margin, and it's otherwise too close to tell if one is within that margin. Signs are counted likewise. A percentage is null where the mean size is within the margin. Agreement between methods doesn't show that they're right.", "quantities": [{"quantity": "the reaction's enthalpy at 298 K, in kJ/mol", "methods_and_checks": ["Single points in def2-TZVPD in PySCF, on ωB97X-D3(BJ) structures (or in a few cases ωB97X-V's) that the learned potential OrbMol-v2 proposed, with harmonic thermal terms. Each is one reaction of free molecules in the gas, which was listed by rule, and the pair may react faster in another way. Against measurements on small molecules, ωB97M-V missed three of our five marks. Its reaction enthalpies are off by 7 kJ/mol on average (8%) in 27 cases with no transition metal, which passed, and by 20 (24%) in 14 with one, which missed. Its 16 rates of abstraction are off threefold on average, which passed. Its 12 other rates are off twentyfold, and their changes between like cases by 106%, which missed. The worst are its only two of transition metals: Ti(NMe2)4 with NH3 is ten million times too slow, for no known reason, and Fe(CO)4 with H2, which changes spin, 20,000 times too fast. Its 20 activation energies are off by 7 kJ/mol (42%), which missed. In that order CCSD(T), which lacks that Ti case, is off by 6%, 16%, elevenfold, eightfold and 21%. Four more cases have no calculated rate. Nearly all the rates are of silanes and germanes, and none is of Mo, W, Ru, Rh or Ir, nor of an exchange between centres, a silylation, an addition to an oxo or a transfer of O."], "members": [{"member": "NbCp(CO)3 + CH3CH2I → Nb(C2H5)CpI(CO)3 (Cp is cyclopentadienyl, C5H5)", "note": "Its own record has doubts.", "ωB97M-V": -172.4, "PW6B95-D3(BJ)": -158.6, "PBE0-D3(BJ)": -149.5, "r²SCAN-D4": -139.4}, {"member": "NbCp(CO)3 + CH3OH → NbH(CH3O)Cp(CO)3 (Cp is cyclopentadienyl, C5H5)", "note": "Its own record has doubts.", "ωB97M-V": -96.3, "PW6B95-D3(BJ)": -73.8, "PBE0-D3(BJ)": -60.7, "r²SCAN-D4": -70.9}, {"member": "NbCp(CO)3 + CH4 → NbH(CH3)Cp(CO)3 (Cp is cyclopentadienyl, C5H5)", "note": "Its own record has doubts.", "ωB97M-V": -9.2, "PW6B95-D3(BJ)": 9.6, "PBE0-D3(BJ)": 6.2, "r²SCAN-D4": 11.0}, {"member": "NbCp(CO)3 + H2 → NbH2Cp(CO)3 (Cp is cyclopentadienyl, C5H5)", "note": "Its own record has doubts.", "ωB97M-V": -91.6, "PW6B95-D3(BJ)": -72.9, "PBE0-D3(BJ)": -80.2, "r²SCAN-D4": -70.7}, {"member": "NbCp(CO)3 + H2O → NbHCp(OH)(CO)3 (Cp is cyclopentadienyl, C5H5)", "note": "Its own record has doubts.", "ωB97M-V": -89.0, "PW6B95-D3(BJ)": -65.7, "PBE0-D3(BJ)": -52.3, "r²SCAN-D4": -61.1}, {"member": "NbCp(CO)3 + HCl → NbHCpCl(CO)3 (Cp is cyclopentadienyl, C5H5)", "note": "Its own record has doubts.", "ωB97M-V": -177.7, "PW6B95-D3(BJ)": -160.5, "PBE0-D3(BJ)": -156.2, "r²SCAN-D4": -153.1}, {"member": "NbCp(CO)3 + HI → NbHCpI(CO)3 (Cp is cyclopentadienyl, C5H5)", "note": "Its own record has doubts.", "ωB97M-V": -203.7, "PW6B95-D3(BJ)": -190.7, "PBE0-D3(BJ)": -189.2, "r²SCAN-D4": -177.0}, {"member": "NbCp(CO)3 + N2H4 → Nb(NH2)2Cp(CO)3 (Cp is cyclopentadienyl, C5H5)", "note": "Its own record has doubts.", "ωB97M-V": -214.3, "PW6B95-D3(BJ)": -200.2, "PBE0-D3(BJ)": -184.6, "r²SCAN-D4": -202.3}, {"member": "NbCp(CO)3 + NH3 → NbH(NH2)Cp(CO)3 (Cp is cyclopentadienyl, C5H5)", "note": "Its own record has doubts.", "ωB97M-V": -46.6, "PW6B95-D3(BJ)": -27.8, "PBE0-D3(BJ)": -19.8, "r²SCAN-D4": -23.6}, {"member": "NbCp(CO)3 + Si2H6 → Nb(SiH3)2Cp(CO)3 (Cp is cyclopentadienyl, C5H5)", "note": "Its own record has doubts.", "ωB97M-V": -139.3, "PW6B95-D3(BJ)": -136.6, "PBE0-D3(BJ)": -136.0, "r²SCAN-D4": -118.1}, {"member": "NbCp(CO)3 + SiH2Cl2 → Nb(SiH2Cl)CpCl(CO)3 (Cp is cyclopentadienyl, C5H5)", "note": "Its own record has doubts.", "ωB97M-V": -117.3, "PW6B95-D3(BJ)": -108.2, "PBE0-D3(BJ)": -99.6, "r²SCAN-D4": -81.4}, {"member": "NbCp(CO)3 + SiH2Cl2 → NbH(SiHCl2)Cp(CO)3 (Cp is cyclopentadienyl, C5H5)", "note": "Its own record has doubts.", "ωB97M-V": -143.1, "PW6B95-D3(BJ)": -131.8, "PBE0-D3(BJ)": -136.9, "r²SCAN-D4": -118.1}, {"member": "NbCp(CO)3 + SiH4 → NbH(SiH3)Cp(CO)3 (Cp is cyclopentadienyl, C5H5)", "note": "Its own record has doubts.", "ωB97M-V": -113.9, "PW6B95-D3(BJ)": -104.1, "PBE0-D3(BJ)": -111.6, "r²SCAN-D4": -95.9}], "agreement": {"margin": 4.0, "all methods": {"on_each_member's_sign": {"agree": 12, "disagree": 1}, "on_each_pair's_order": {"agree": 72, "disagree": 3, "too_close_to_tell": 3}}, "PW6B95-D3(BJ) against ωB97M-V": {"on_each_member's_sign": {"agree": 12, "disagree": 1}, "on_each_pair's_order": {"agree": 73, "disagree": 0, "too_close_to_tell": 5}, "mean_difference": 14.9, "mean_absolute_difference_as_percent_of_the_mean_size": 12.0, "mean_absolute_difference_in_changes_between_members_as_percent_of_their_mean_size": 9.7}, "PBE0-D3(BJ) against ωB97M-V": {"on_each_member's_sign": {"agree": 12, "disagree": 1}, "on_each_pair's_order": {"agree": 73, "disagree": 2, "too_close_to_tell": 3}, "mean_difference": 18.8, "mean_absolute_difference_as_percent_of_the_mean_size": 15.1, "mean_absolute_difference_in_changes_between_members_as_percent_of_their_mean_size": 19.4}, "r²SCAN-D4 against ωB97M-V": {"on_each_member's_sign": {"agree": 12, "disagree": 1}, "on_each_pair's_order": {"agree": 74, "disagree": 0, "too_close_to_tell": 4}, "mean_difference": 24.1, "mean_absolute_difference_as_percent_of_the_mean_size": 19.4, "mean_absolute_difference_in_changes_between_members_as_percent_of_their_mean_size": 10.1}}}, {"quantity": "the enthalpy of the fastest path's highest saddle over the free reactants at 298 K, in kJ/mol", "methods_and_checks": ["Single points in def2-TZVPD in PySCF, on ωB97X-D3(BJ) structures (or in a few cases ωB97X-V's) that the learned potential OrbMol-v2 proposed, with harmonic thermal terms. Each is one reaction of free molecules in the gas, which was listed by rule, and the pair may react faster in another way. Against measurements on small molecules, ωB97M-V missed three of our five marks. Its reaction enthalpies are off by 7 kJ/mol on average (8%) in 27 cases with no transition metal, which passed, and by 20 (24%) in 14 with one, which missed. Its 16 rates of abstraction are off threefold on average, which passed. Its 12 other rates are off twentyfold, and their changes between like cases by 106%, which missed. The worst are its only two of transition metals: Ti(NMe2)4 with NH3 is ten million times too slow, for no known reason, and Fe(CO)4 with H2, which changes spin, 20,000 times too fast. Its 20 activation energies are off by 7 kJ/mol (42%), which missed. In that order CCSD(T), which lacks that Ti case, is off by 6%, 16%, elevenfold, eightfold and 21%. Four more cases have no calculated rate. Nearly all the rates are of silanes and germanes, and none is of Mo, W, Ru, Rh or Ir, nor of an exchange between centres, a silylation, an addition to an oxo or a transfer of O."], "members": [{"member": "NbCp(CO)3 + CH3CH2I → Nb(C2H5)CpI(CO)3 (Cp is cyclopentadienyl, C5H5)", "note": "Its own record has doubts.", "ωB97M-V": 29.3, "PW6B95-D3(BJ)": 2.8, "PBE0-D3(BJ)": 8.1, "r²SCAN-D4": -0.7}, {"member": "NbCp(CO)3 + CH3OH → NbH(CH3O)Cp(CO)3 (Cp is cyclopentadienyl, C5H5)", "note": "Its own record has doubts.", "ωB97M-V": 40.3, "PW6B95-D3(BJ)": 38.2, "PBE0-D3(BJ)": 31.9, "r²SCAN-D4": 13.8}, {"member": "NbCp(CO)3 + CH4 → NbH(CH3)Cp(CO)3 (Cp is cyclopentadienyl, C5H5)", "note": "Its own record has doubts.", "ωB97M-V": 65.5, "PW6B95-D3(BJ)": 64.7, "PBE0-D3(BJ)": 50.7, "r²SCAN-D4": 50.8}, {"member": "NbCp(CO)3 + H2 → NbH2Cp(CO)3 (Cp is cyclopentadienyl, C5H5)", "note": "Its own record has doubts.", "ωB97M-V": -64.0, "PW6B95-D3(BJ)": -53.1, "PBE0-D3(BJ)": -61.9, "r²SCAN-D4": -54.0}, {"member": "NbCp(CO)3 + H2O → NbHCp(OH)(CO)3 (Cp is cyclopentadienyl, C5H5)", "note": "Its own record has doubts.", "ωB97M-V": 26.5, "PW6B95-D3(BJ)": 28.4, "PBE0-D3(BJ)": 26.3, "r²SCAN-D4": 11.1}, {"member": "NbCp(CO)3 + HI → NbHCpI(CO)3 (Cp is cyclopentadienyl, C5H5)", "note": "Its own record has doubts.", "ωB97M-V": -54.1, "PW6B95-D3(BJ)": -63.4, "PBE0-D3(BJ)": -64.7, "r²SCAN-D4": -61.4}, {"member": "NbCp(CO)3 + NH3 → NbH(NH2)Cp(CO)3 (Cp is cyclopentadienyl, C5H5)", "note": "Its own record has doubts.", "ωB97M-V": 30.5, "PW6B95-D3(BJ)": 29.8, "PBE0-D3(BJ)": 24.9, "r²SCAN-D4": 15.5}, {"member": "NbCp(CO)3 + Si2H6 → Nb(SiH3)2Cp(CO)3 (Cp is cyclopentadienyl, C5H5)", "note": "Its own record has doubts.", "ωB97M-V": -19.0, "PW6B95-D3(BJ)": -35.1, "PBE0-D3(BJ)": -33.9, "r²SCAN-D4": -24.7}, {"member": "NbCp(CO)3 + SiH2Cl2 → Nb(SiH2Cl)CpCl(CO)3 (Cp is cyclopentadienyl, C5H5)", "note": "Its own record has doubts.", "ωB97M-V": -18.5, "PW6B95-D3(BJ)": -32.3, "PBE0-D3(BJ)": -30.7, "r²SCAN-D4": -25.6}, {"member": "NbCp(CO)3 + SiH2Cl2 → NbH(SiHCl2)Cp(CO)3 (Cp is cyclopentadienyl, C5H5)", "note": "Its own record has doubts.", "ωB97M-V": -98.9, "PW6B95-D3(BJ)": -103.6, "PBE0-D3(BJ)": -111.8, "r²SCAN-D4": -99.1}, {"member": "NbCp(CO)3 + SiH4 → NbH(SiH3)Cp(CO)3 (Cp is cyclopentadienyl, C5H5)", "note": "Its own record has doubts.", "ωB97M-V": -76.0, "PW6B95-D3(BJ)": -81.3, "PBE0-D3(BJ)": -91.2, "r²SCAN-D4": -81.2}], "agreement": {"margin": 4.0, "all methods": {"on_each_member's_sign": {"agree": 10, "disagree": 0, "too_close_to_tell": 1}, "on_each_pair's_order": {"agree": 48, "disagree": 1, "too_close_to_tell": 6}}, "PW6B95-D3(BJ) against ωB97M-V": {"on_each_member's_sign": {"agree": 10, "disagree": 0, "too_close_to_tell": 1}, "on_each_pair's_order": {"agree": 50, "disagree": 1, "too_close_to_tell": 4}, "mean_difference": -6.05, "mean_absolute_difference_as_percent_of_the_mean_size": 17.6, "mean_absolute_difference_in_changes_between_members_as_percent_of_their_mean_size": 17.9}, "PBE0-D3(BJ) against ωB97M-V": {"on_each_member's_sign": {"agree": 11, "disagree": 0}, "on_each_pair's_order": {"agree": 50, "disagree": 0, "too_close_to_tell": 5}, "mean_difference": -10.4, "mean_absolute_difference_as_percent_of_the_mean_size": 22.6, "mean_absolute_difference_in_changes_between_members_as_percent_of_their_mean_size": 12.3}, "r²SCAN-D4 against ωB97M-V": {"on_each_member's_sign": {"agree": 10, "disagree": 0, "too_close_to_tell": 1}, "on_each_pair's_order": {"agree": 48, "disagree": 1, "too_close_to_tell": 6}, "mean_difference": -10.6, "mean_absolute_difference_as_percent_of_the_mean_size": 26.2, "mean_absolute_difference_in_changes_between_members_as_percent_of_their_mean_size": 20.3}}}]}